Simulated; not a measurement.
{"material": "amorphous As₁₇Ge₅Te₇₈", "family": "chalcogenide glasses", "design": {"Ge": 5, "As": 17, "Sb": 0, "Si": 0, "Ga": 0, "chalcogens": {"Te": 100}}, "nominal_atomic_percent": {"As": 17, "Ge": 5, "Te": 78.0}, "method": "One small cell of this glass, which a learned potential quenched from the melt. r²SCAN-D3 in the DFT code relaxed the atoms without spin, in a cell whose volume the potential had set, and HSE06 was run on the result. A gap lies between a cell's highest filled and lowest empty levels at Γ. The gap without tail states leaves about four orbitals per hundred atoms out of each band. The formation energy is from the elements' crystals, with no correction. The quench is many orders of magnitude faster than any real melt's, and the glass has no hydrogen or pores, so a deposited film may be denser or lighter. This composition may crystallise or unmix when it is really melted. In tests r²SCAN-D3 lowered the potential's resting cells by 20 to 75 meV/atom, so the potential's structures are approximate.", "check_against_measurements": "None of these values has been checked against measurements.", "atoms_in_the_cell": {"As": 14, "Ge": 4, "Te": 64}, "shows_crystalline_order": false, "formation_energy_ev_per_atom": 0.101, "r2scan_gap_ev": 0.607, "r2scan_gap_without_tail_states_ev": 0.974, "hse06_gap_ev": 0.914, "hse06_gap_without_tail_states_ev": 1.311, "relaxation": {"converged": true, "steps": 15, "energy_change_ev": -4.024, "largest_force_left_ev_per_angstrom": 0.056}, "structure_from_the_learned_potential": {"cubic_cell_side_angstrom": 14.169, "positions_angstrom": {"As": [[2.789, 9.886, 5.091], [10.967, 1.458, 9.067], [8.017, 2.325, 3.2], [12.566, 5.475, 8.697], [12.824, 9.428, 8.072], [7.736, 9.042, 6.572], [5.309, 2.25, 9.686], [10.19, 3.108, 6.242], [1.426, 10.381, 1.677], [3.682, 13.174, 5.691], [6.549, 10.372, 4.793], [8.791, 11.222, 0.544], [5.491, 0.348, 4.582], [10.299, 8.502, 13.746]], "Ge": [[5.68, 6.858, 0.315], [5.245, 3.538, 5.955], [5.953, 7.332, 6.311], [12.38, 4.266, 6.53]], "Te": [[4.758, 13.828, 9.659], [1.968, 6.715, 1.782], [3.585, 11.236, 2.939], [9.842, 0.85, 1.951], [0.294, 11.515, 7.777], [10.43, 4.406, 9.975], [4.633, 4.828, 1.571], [11.738, 7.377, 11.848], [1.466, 7.994, 9.853], [7.362, 8.034, 1.949], [0.241, 3.749, 9.476], [3.823, 2.358, 4.108], [1.683, 2.407, 0.256], [6.869, 12.895, 1.259], [13.954, 1.59, 3.934], [0.413, 12.236, 12.538], [0.841, 4.676, 3.462], [10.107, 11.022, 2.85], [9.531, 6.451, 1.098], [3.43, 12.88, 13.191], [0.494, 4.87, 12.137], [14.11, 12.961, 4.379], [11.849, 4.13, 0.364], [8.764, 4.811, 7.745], [6.932, 5.309, 4.975], [9.704, 2.47, 13.739], [11.564, 13.409, 7.569], [0.108, 2.481, 6.633], [6.709, 1.473, 6.636], [8.764, 0.221, 9.876], [14.093, 12.585, 1.608], [6.229, 13.409, 12.791], [2.367, 10.57, 9.434], [13.224, 1.576, 0.731], [0.458, 9.363, 3.929], [2.806, 0.374, 7.806], [4.867, 9.66, 11.527], [7.411, 8.559, 11.823], [3.229, 5.267, 11.752], [3.739, 8.509, 13.799], [12.149, 1.265, 11.484], [13.907, 7.151, 0.035], [9.97, 4.05, 3.764], [9.565, 10.804, 9.838], [3.507, 4.586, 7.609], [9.812, 7.848, 5.418], [11.75, 11.286, 11.602], [3.894, 2.601, 11.927], [3.235, 0.321, 1.293], [6.962, 3.261, 0.952], [11.46, 10.041, 5.87], [12.192, 9.1, 1.372], [10.69, 0.214, 5.15], [0.422, 7.623, 7.27], [10.044, 8.064, 9.61], [5.149, 6.542, 8.634], [4.003, 7.625, 4.588], [12.749, 5.941, 4.503], [6.866, 5.897, 12.328], [10.491, 12.861, 13.52], [0.43, 0.225, 10.759], [5.304, 11.446, 6.875], [8.298, 12.393, 4.599], [7.584, 2.439, 11.025]]}}, "structure_relaxed_by_dft": {"cubic_cell_side_angstrom": 14.169, "positions_angstrom": {"As": [[2.878, 9.931, 5.002], [11.207, 1.356, 8.707], [8.182, 2.217, 3.148], [12.217, 5.622, 8.767], [12.723, 9.373, 7.861], [7.733, 8.989, 6.741], [5.421, 2.211, 9.988], [10.092, 3.158, 6.225], [1.868, 10.722, 1.381], [3.896, 12.916, 5.9], [6.65, 10.422, 5.01], [8.628, 11.175, 0.345], [5.316, 0.376, 4.692], [10.448, 8.59, 13.779]], "Ge": [[5.89, 6.64, 0.657], [5.097, 3.569, 5.999], [5.902, 7.344, 6.277], [12.292, 4.291, 6.643]], "Te": [[4.665, 13.851, 9.986], [1.83, 6.733, 1.725], [3.859, 11.392, 2.981], [9.572, 1.099, 1.176], [14.031, 11.69, 8.202], [10.296, 4.113, 9.871], [4.685, 4.625, 1.815], [11.581, 7.418, 11.741], [1.419, 8.161, 9.666], [7.662, 7.814, 2.189], [0.375, 4.53, 9.35], [3.493, 2.262, 4.392], [1.609, 2.446, 0.541], [6.915, 12.815, 1.498], [13.63, 1.447, 4.364], [0.036, 12.066, 12.476], [0.464, 4.581, 2.992], [10.196, 11.053, 2.527], [10.007, 6.698, 1.358], [3.238, 12.761, 13.641], [0.722, 4.728, 12.093], [0.112, 12.314, 4.447], [12.354, 4.142, 0.621], [8.472, 4.711, 7.691], [6.891, 5.238, 5.037], [10.107, 3.122, 13.502], [11.25, 13.184, 7.185], [14.119, 2.41, 6.979], [6.585, 1.561, 6.685], [8.904, 0.2, 9.197], [14.149, 12.634, 1.498], [5.951, 12.99, 13.024], [2.347, 10.666, 9.012], [13.171, 1.415, 0.882], [0.609, 9.607, 3.696], [2.807, 14.099, 7.989], [3.925, 8.966, 12.022], [6.696, 8.59, 11.413], [3.49, 5.335, 11.981], [4.378, 8.808, 0.556], [12.365, 1.392, 11.175], [0.217, 7.579, 13.821], [10.059, 4.02, 3.758], [9.344, 10.611, 9.464], [3.384, 4.732, 7.55], [9.772, 7.777, 5.575], [11.435, 11.473, 11.208], [4.416, 2.747, 12.386], [3.224, 0.502, 1.578], [6.779, 3.002, 1.084], [11.516, 9.902, 5.54], [12.643, 9.661, 0.568], [11.11, 0.279, 4.727], [0.444, 7.701, 7.113], [9.462, 7.863, 10.028], [5.096, 6.574, 8.637], [4.059, 7.65, 4.424], [12.83, 5.985, 4.666], [6.766, 5.998, 12.439], [9.956, 12.941, 13.019], [0.647, 0.23, 11.102], [5.976, 11.876, 7.095], [8.434, 12.252, 4.303], [7.737, 1.852, 11.143]]}}, "run_times": ["a learned potential's quench at 0.5 K/ps in LAMMPS, 4 melts to a run, 4 runs (400 atoms): 4,092 to 5,140 s each on 4 vCPUs (AMD EPYC, Intel Xeon).", "a learned potential's quench of 6 small cells in LAMMPS (81 atoms): 192 s on 4 vCPUs (AMD EPYC).", "r²SCAN-D3 relaxation, 6 runs (81 to 82 atoms): 263 to 586 s each on 16 vCPUs (AMD EPYC, Intel Xeon).", "r²SCAN-D3 single point, 6 runs (81 to 82 atoms): 9 to 17 s each on 16 vCPUs (AMD EPYC, Intel Xeon).", "HSE06 single point, 6 runs (81 to 82 atoms): 30 to 88 s each on 16 vCPUs (AMD EPYC, Intel Xeon)."]}